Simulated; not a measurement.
{"formula": "Ba6Ir5O16", "space_group": "Cmce", "property": "Bader charges", "method": {"name": "r²SCAN, with Bader's analysis of the density", "program": "our DFT code", "known_error": "In our tests on over 100 crystals, our DFT code's and VASP's mean charges of an element differed by 0.01 e in the median, and by about 0.3 e at most, in perchlorates, where our DFT code's match a calculation with all the electrons."}, "notes": ["Sites are numbered by element in the order of the structure's list, and are given only where an element's atoms differ by 0.05 e or more.", "A Bader charge is not an oxidation state: in a salt it's usually smaller, and in an alloy it also counts how the atoms share the space.", "Our own script averages the atoms' charges, and gives any maximum of the density on a bond between two like atoms of a non-metal or metalloid to those atoms.", "Electrons between the atoms, as in an electride, count as an atom's unless the density has a maximum there.", "The values leave out spin–orbit coupling.", "The remaining notes are on the crystal's structure and ground state.", "Without a U, r²SCAN can turn an insulating oxide or halide with moments into a metal.", "r²SCAN can give a metal moments that are too large, or that the real one lacks, and can choose the wrong order."], "caution": "The crystal's structure or ground state is in some doubt; see the notes after the results.", "values": {"mean_charges_e": {"Ba": 1.62, "Ir": 1.61, "O": -1.11}, "charges_of_unlike_sites_e": {"Ir1": 1.48, "Ir2": 1.55, "Ir3": 1.75, "O1": -1.13, "O2": -1.15, "O3": -1.18, "O4": -1.09, "O5": -1.07, "O6": -1.11}, "mean_basin_volumes_Å3": {"Ba": 23.0, "Ir": 11.8, "O": 12.8}}, "structure": {"cell": {"a": 5.773, "b": 13.265, "c": 21.007}, "sites": [["Ba", "8f", 0, 0.0902, 0.3235], ["Ba", "8f", 0, 0.1139, 0.8319], ["Ba", "8f", 0, 0.1425, 0.5219], ["Ir", "4a", 0, 0, 0], ["Ir", "8f", 0, 0.1265, 0.0946], ["Ir", "8f", 0, 0.2483, 0.1857], ["O", "8e", 0.25, 0.2467, 0.25], ["O", "8f", 0, 0.0894, 0.1897], ["O", "8f", 0, 0.1043, 0.6891], ["O", "8f", 0, 0.1549, 0.0002], ["O", "16g", 0.2297, 0.2393, 0.1142], ["O", "16g", 0.2323, 0.0171, 0.0725]], "relaxed_in": "r²SCAN", "starting_structure": "a guess, made by putting other elements into another crystal's structure, and relaxing or resizing it with learned potentials"}, "ground_state": {"method": "r²SCAN", "program": "our DFT code", "energy_above_hull_meV_per_atom": 0, "magnetic_order": "ferromagnetic", "kind_of_order_is_decided_in_this_method": false}, "notes_on_the_results": {"notes": ["The remaining notes are on the crystal's structure and ground state.", "The crystal's relaxation began in space group Cmc2_1 with 54 atoms in the primitive cell, and ended within 0.03 Å of the higher symmetry of space group Cmce.", "The magnetic order is undecided, since the lowest states are too close to rank with confidence.", "The ground state's Fermi level lies about 0.5 eV below a gap of about 0.3 eV, with 6 holes between them for every 54 atoms.", "Spin–orbit coupling takes the ground state's density of states at the Fermi level from 0.27 to 0.38 per eV per atom."]}, "run_times": {"this_property": ["Our DFT code, r²SCAN single point with Bader charges (54 atoms, 120 k-points, spin-polarised): 9.6 min on 16 vCPUs (AMD EPYC)."]}}